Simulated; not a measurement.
{"series": "Thermal ALD on IrAl(110) from IrCp(CO)2", "what_changes": "the co-reactant", "about": "These values are gathered from the members' own records, and the series may have further members that aren't given here. A pair of members is compared in the methods that have both. The methods disagree on it if two put it in opposite orders, each by more than any stated margin, and it's otherwise too close to tell if one is within that margin. Signs are counted likewise. A percentage is null where the mean size is within the margin. Agreement between methods doesn't show that they're right.", "quantities": [{"quantity": "the lowest temperature at which the film grows, limited or not, in K", "methods_and_checks": ["Our own mean-field simulations of thermal ALD on one face of the film, every 25 °C from 50 to 650 °C, with rate constants from plane-wave DFT: rev-vdW-DF2's structures and vibrations, and each functional's single points. Doses are 10 Pa of the precursor for 2 s and 100 Pa of each co-reactant for 10 s. optB88-vdW is close kin to rev-vdW-DF2, and RPBE has no dispersion, which can give a molecule a false barrier to landing. The model has only the film's own surface and buries free carbon only where a quantity says so, so it can miss the decomposition that ends a real window. It assumes that by-products never return, so that an uphill cycle can run, that a dose of Si or B limits itself, and that just one layer of a compound film can react in a cycle, and mixes freely. It also assumes that H and a co-reactant's own species don't crowd the precursor's, though in DFT's layers they do. Many windows rest on that, so a note gives rev-vdW-DF2's value with shared crowding where it differs. Each cycle has its own list of steps, whose choice can change a carbon-bearing precursor's growth hundreds of times, and decide whether there is any. A full layer can jam, since a step's products need their whole size in it, which can give a false lack of growth. Growth counts as the film's where it's near its composition, the precursor doesn't go on depositing with its residues, and no one foreign solid stays favoured, with over one atom a nm² of its foreign elements on the face, through all the doses (in unlimited growth, the precursor's) of the last cycle, or of most of the last ones where they swing. One usually is after some dose, so a real film may be impure. Growth doesn't count as self-limited where a longer dose of the precursor, or of a co-reactant with Al or Zn, was found to raise the deposit steeply, to several layers. All four functionals put every checked deposition from a halide, a carbonyl or RuO4 too far uphill, by about half of its enthalpy's mean size, so a lack of growth, or etching, may be false even where they agree. This model missed our pass mark against published processes (70% of each outcome right, and temperatures within 50 K, better than guessing their median and 75% in order). So did an earlier version, whose cases guided its changes. It ran at its own doses, on flat faces, and is fitted to no case, but wasn't built blind to any. Growth counted, self-limited or not, at any temperature that the paper tried, unless one foreign solid stayed favoured. The figures are rev-vdW-DF2's. Its new cases are too few for a pass. Of 6 processes that grew the metal, it grew it in 3, but all of those are just old cases with one more dose. In 6 that grew an oxide or a nitride, it grew no metal, but nothing else either. For 7 precursors, its temperatures of decomposition were a mean 219 K from the published ones (42% of the absolute temperature; +162 K with its sign), or 120 K (23%; +40 K) if their carbon can become graphite, against 85 K for guessing their median. Many of the published ones are only upper bounds, and one is disputed. On the old cases, which are no test of the changes, it grew the metal in 19 of the 24 that did (RPBE in 4, and rev-vdW-DF2 in 2 if every adsorbate crowds every other), and wrongly in 3 of the 11 that didn't. It was off by 78 K (16%; +58 K) in 18 lowest reported temperatures of growth, against 47 K for guessing, and by 267 K (50%; +255 K) in 8 of decomposition, or 126 K (24%; +37 K) with graphite, against 86 K. Temperatures outside 50 to 650 °C count as those ends, and without graphite 9 of the 15 precursors didn't decompose below 650 °C. Most of the processes that grew the metal burn the ligands of Ru, Rh or Ir, and none confirms the model's growth from a chloride, or of a silicide or an aluminide. The model also missed our pass mark on published processes for Co, Cu, Ni, Pt, W and four nitrides, with no silicide or aluminide among them. They were listed beforehand, but the model was then changed after runs on closely related cycles, and a few weren't calculated. In rev-vdW-DF2 it grew the metal in 13 of 15 that did (7 if every adsorbate crowds every other, and 4 in RPBE), though two of those were only a Cu precursor's own decomposition. The count stayed at 13 until more of nitrogen's steps were added, which made it 14, but that came after these results had been seen, so the gain is no test. It grew the metal in just 2 of 12 more that had been set aside as poorer tests. It grew a conducting nitride in 2 of 10 that did, and only from 450 °C. Of 28 that gave an oxide, another nitride or nothing, it wrongly grew the conductor in 11 (4 with that crowding), and nothing in 14. With O₂ or O₃ as the only co-reactant, all 12 processes of Co, Cu, Ni and W really gave oxides, but it gave the metal in 7. It was off by a mean 122 K (23% of the absolute temperature; +89 K with its sign) in 11 lowest reported temperatures of growth, most of all on the nitrides, against 79 K for guessing their median. In 11 temperatures of decomposition, many only bounds and none on Cu or Ni, it was off by 264 K (51%; +264 K), or 135 K (26%; +84 K) with graphite, against 66 K. Those figures count as 650 °C the 2 that didn't grow below that, and the 7 that didn't decompose (1 with graphite)."], "members": [{"member": "Al(C2H5)3", "note": "None up to 923 K in rev-vdW-DF2, r²SCAN+rVV10, optB88-vdW and RPBE. The precursor's carbon has no sink in the model's main runs, so any that stays shuts the face, and limits the growth by assumption. A lack of deposition by the precursor alone, or a window's upper end, is therefore no sign that it's stable. In the other limit, if its carbon can also become graphite with no barrier, which may be too easy, the precursor alone first goes on depositing at 475 °C in rev-vdW-DF2. Only bare C atoms and chains become graphite, so any other fragments can jam the face, and delay that by over 100 K."}, {"member": "Al(CH3)2Cl and then H2", "note": "With shared crowding, 898 K. The cycles already deposit from 398 K in rev-vdW-DF2 (solid Al2O3), 448 K in optB88-vdW (solid C) and 498 K in RPBE (solid C), and only the favouring of that solid keeps this from counting. How much of it would form wasn't calculated. At 350 °C rev-vdW-DF2 favours solid C after IrCp(CO)2, by 1.66 eV an atom; and C after Al(CH3)2Cl, by 1.89 eV an atom. The model keeps such atoms on top, for another dose to remove, so a real film may be less pure, or that solid. The precursor's carbon has no sink in the model's main runs, so any that stays shuts the face, and limits the growth by assumption. A lack of deposition by the precursor alone, or a window's upper end, is therefore no sign that it's stable. In the other limit, if its carbon can also become graphite with no barrier, which may be too easy, the precursor alone first goes on depositing at 475 °C in rev-vdW-DF2. Only bare C atoms and chains become graphite, so any other fragments can jam the face, and delay that by over 100 K. Near or below the simulated amounts of Ir(Cp)*, DFT's layers rebuild the face or react, so their saturation is unsure, and a real face may go on reacting.", "rev-vdW-DF2": 598.0, "r²SCAN+rVV10": 498.0, "optB88-vdW": 698.0, "RPBE": 523.0}, {"member": "Al(CH3)3", "note": "None up to 923 K in rev-vdW-DF2, r²SCAN+rVV10, optB88-vdW and RPBE. The precursor's carbon has no sink in the model's main runs, so any that stays shuts the face, and limits the growth by assumption. A lack of deposition by the precursor alone, or a window's upper end, is therefore no sign that it's stable. In the other limit, if its carbon can also become graphite with no barrier, which may be too easy, the precursor alone first goes on depositing at 475 °C in rev-vdW-DF2. Only bare C atoms and chains become graphite, so any other fragments can jam the face, and delay that by over 100 K."}, {"member": "Al(CH3)3 and then H2", "note": "None up to 923 K in RPBE. With shared crowding, none. The cycles already deposit from 548 K in rev-vdW-DF2 (solid C), 573 K in optB88-vdW (solid C) and 648 K in RPBE (solid C), and only the favouring of that solid keeps this from counting. How much of it would form wasn't calculated. The precursor's carbon has no sink in the model's main runs, so any that stays shuts the face, and limits the growth by assumption. A lack of deposition by the precursor alone, or a window's upper end, is therefore no sign that it's stable. In the other limit, if its carbon can also become graphite with no barrier, which may be too easy, the precursor alone first goes on depositing at 475 °C in rev-vdW-DF2. Only bare C atoms and chains become graphite, so any other fragments can jam the face, and delay that by over 100 K. Growth counts as self-limited at 475 to 550 °C in r²SCAN+rVV10; 450 to 525 °C in RPBE, but may not be saturated, since at up to 100 K less the deposit rises steeply with a longer dose.", "rev-vdW-DF2": 748.0, "r²SCAN+rVV10": 573.0, "optB88-vdW": 723.0}, {"member": "Al(CH3CH(CH2)CH3)3", "note": "None up to 923 K in rev-vdW-DF2, r²SCAN+rVV10, optB88-vdW and RPBE. The precursor's carbon has no sink in the model's main runs, so any that stays shuts the face, and limits the growth by assumption. A lack of deposition by the precursor alone, or a window's upper end, is therefore no sign that it's stable. In the other limit, if its carbon can also become graphite with no barrier, which may be too easy, the precursor alone first goes on depositing at 475 °C in rev-vdW-DF2. Only bare C atoms and chains become graphite, so any other fragments can jam the face, and delay that by over 100 K."}, {"member": "Al(N(CH3)2)3 and then H2", "note": "None up to 923 K in RPBE. With shared crowding, none. The cycles already deposit from 398 K in rev-vdW-DF2 (solid AlN), 448 K in r²SCAN+rVV10 (solid C), 448 K in optB88-vdW (solid C) and 623 K in RPBE (solid C), and only the favouring of that solid keeps this from counting. How much of it would form wasn't calculated. At 325 °C rev-vdW-DF2 favours solid C after IrCp(CO)2, by 1.54 eV an atom; and C after Al(N(CH3)2)3, by 1.66 eV an atom. The model keeps such atoms on top, for another dose to remove, so a real film may be less pure, or that solid. The precursor's carbon has no sink in the model's main runs, so any that stays shuts the face, and limits the growth by assumption. A lack of deposition by the precursor alone, or a window's upper end, is therefore no sign that it's stable. In the other limit, if its carbon can also become graphite with no barrier, which may be too easy, the precursor alone first goes on depositing at 475 °C in rev-vdW-DF2. Only bare C atoms and chains become graphite, so any other fragments can jam the face, and delay that by over 100 K. Such swings need the model's uniform layer, and may not be real.", "rev-vdW-DF2": 573.0, "r²SCAN+rVV10": 623.0, "optB88-vdW": 723.0}, {"member": "AlCl3 and then H2", "note": "None up to 923 K in rev-vdW-DF2, r²SCAN+rVV10, optB88-vdW and RPBE. The precursor's carbon has no sink in the model's main runs, so any that stays shuts the face, and limits the growth by assumption. A lack of deposition by the precursor alone, or a window's upper end, is therefore no sign that it's stable. In the other limit, if its carbon can also become graphite with no barrier, which may be too easy, the precursor alone first goes on depositing at 475 °C in rev-vdW-DF2. Only bare C atoms and chains become graphite, so any other fragments can jam the face, and delay that by over 100 K."}, {"member": "AlH(CH3)2", "note": "None up to 923 K in rev-vdW-DF2, r²SCAN+rVV10, optB88-vdW and RPBE. The precursor's carbon has no sink in the model's main runs, so any that stays shuts the face, and limits the growth by assumption. A lack of deposition by the precursor alone, or a window's upper end, is therefore no sign that it's stable. In the other limit, if its carbon can also become graphite with no barrier, which may be too easy, the precursor alone first goes on depositing at 475 °C in rev-vdW-DF2. Only bare C atoms and chains become graphite, so any other fragments can jam the face, and delay that by over 100 K."}, {"member": "AlH3(N(CH3)3)", "note": "None up to 923 K in rev-vdW-DF2, r²SCAN+rVV10, optB88-vdW and RPBE. The precursor's carbon has no sink in the model's main runs, so any that stays shuts the face, and limits the growth by assumption. A lack of deposition by the precursor alone, or a window's upper end, is therefore no sign that it's stable. In the other limit, if its carbon can also become graphite with no barrier, which may be too easy, the precursor alone first goes on depositing at 475 °C in rev-vdW-DF2. Only bare C atoms and chains become graphite, so any other fragments can jam the face, and delay that by over 100 K. In rev-vdW-DF2 at 325 and 375 to 400 °C a dose converts or removes nearly all of the main solid in the one layer within reach, so with a deeper reach it might go on."}, {"member": "AlI3 and then H2", "note": "With shared crowding, 598 K. The cycles already deposit from 398 K in rev-vdW-DF2 (solid Al2O3) and 498 K in RPBE (solid C), and only the favouring of that solid keeps this from counting. How much of it would form wasn't calculated. At 250 °C rev-vdW-DF2 favours solid C after IrCp(CO)2, by 1.17 eV an atom; and C after AlI3, by 1.40 eV an atom. The model keeps such atoms on top, for another dose to remove, so a real film may be less pure, or that solid. The precursor's carbon has no sink in the model's main runs, so any that stays shuts the face, and limits the growth by assumption. A lack of deposition by the precursor alone, or a window's upper end, is therefore no sign that it's stable. In the other limit, if its carbon can also become graphite with no barrier, which may be too easy, the precursor alone first goes on depositing at 475 °C in rev-vdW-DF2. Only bare C atoms and chains become graphite, so any other fragments can jam the face, and delay that by over 100 K.", "rev-vdW-DF2": 423.0, "r²SCAN+rVV10": 498.0, "optB88-vdW": 423.0, "RPBE": 523.0}], "agreement": {"margin": 25.0, "all methods but RPBE": {"on_each_member's_sign": {"agree": 4, "disagree": 0}, "on_each_pair's_order": {"agree": 2, "disagree": 1, "too_close_to_tell": 3}}, "all methods": {"on_each_member's_sign": {"agree": 4, "disagree": 0}, "on_each_pair's_order": {"agree": 2, "disagree": 1, "too_close_to_tell": 3}}, "r²SCAN+rVV10 against rev-vdW-DF2": {"on_each_member's_sign": {"agree": 4, "disagree": 0}, "on_each_pair's_order": {"agree": 3, "disagree": 1, "too_close_to_tell": 2}, "mean_difference": -37.5, "mean_absolute_difference_as_percent_of_the_mean_size": 17.1, "mean_absolute_difference_in_changes_between_members_as_percent_of_their_mean_size": 90.0}, "optB88-vdW against rev-vdW-DF2": {"on_each_member's_sign": {"agree": 4, "disagree": 0}, "on_each_pair's_order": {"agree": 3, "disagree": 0, "too_close_to_tell": 3}, "mean_difference": 56.2, "mean_absolute_difference_as_percent_of_the_mean_size": 11.7, "mean_absolute_difference_in_changes_between_members_as_percent_of_their_mean_size": 62.5}, "RPBE against rev-vdW-DF2": {"on_each_member's_sign": {"agree": 2, "disagree": 0}, "on_each_pair's_order": {"agree": 0, "disagree": 0, "too_close_to_tell": 1}, "mean_difference": 12.5, "mean_absolute_difference_as_percent_of_the_mean_size": 17.1, "mean_absolute_difference_in_changes_between_members_as_percent_of_their_mean_size": 100.0}}}, {"quantity": "the width of the film's window of self-limited growth up to 400 °C, in K (25 for each temperature in it)", "methods_and_checks": ["Our own mean-field simulations of thermal ALD on one face of the film, every 25 °C from 50 to 650 °C, with rate constants from plane-wave DFT: rev-vdW-DF2's structures and vibrations, and each functional's single points. Doses are 10 Pa of the precursor for 2 s and 100 Pa of each co-reactant for 10 s. optB88-vdW is close kin to rev-vdW-DF2, and RPBE has no dispersion, which can give a molecule a false barrier to landing. The model has only the film's own surface and buries free carbon only where a quantity says so, so it can miss the decomposition that ends a real window. It assumes that by-products never return, so that an uphill cycle can run, that a dose of Si or B limits itself, and that just one layer of a compound film can react in a cycle, and mixes freely. It also assumes that H and a co-reactant's own species don't crowd the precursor's, though in DFT's layers they do. Many windows rest on that, so a note gives rev-vdW-DF2's value with shared crowding where it differs. Each cycle has its own list of steps, whose choice can change a carbon-bearing precursor's growth hundreds of times, and decide whether there is any. A full layer can jam, since a step's products need their whole size in it, which can give a false lack of growth. Growth counts as the film's where it's near its composition, the precursor doesn't go on depositing with its residues, and no one foreign solid stays favoured, with over one atom a nm² of its foreign elements on the face, through all the doses (in unlimited growth, the precursor's) of the last cycle, or of most of the last ones where they swing. One usually is after some dose, so a real film may be impure. Growth doesn't count as self-limited where a longer dose of the precursor, or of a co-reactant with Al or Zn, was found to raise the deposit steeply, to several layers. All four functionals put every checked deposition from a halide, a carbonyl or RuO4 too far uphill, by about half of its enthalpy's mean size, so a lack of growth, or etching, may be false even where they agree. This model missed our pass mark against published processes (70% of each outcome right, and temperatures within 50 K, better than guessing their median and 75% in order). So did an earlier version, whose cases guided its changes. It ran at its own doses, on flat faces, and is fitted to no case, but wasn't built blind to any. Growth counted, self-limited or not, at any temperature that the paper tried, unless one foreign solid stayed favoured. The figures are rev-vdW-DF2's. Its new cases are too few for a pass. Of 6 processes that grew the metal, it grew it in 3, but all of those are just old cases with one more dose. In 6 that grew an oxide or a nitride, it grew no metal, but nothing else either. For 7 precursors, its temperatures of decomposition were a mean 219 K from the published ones (42% of the absolute temperature; +162 K with its sign), or 120 K (23%; +40 K) if their carbon can become graphite, against 85 K for guessing their median. Many of the published ones are only upper bounds, and one is disputed. On the old cases, which are no test of the changes, it grew the metal in 19 of the 24 that did (RPBE in 4, and rev-vdW-DF2 in 2 if every adsorbate crowds every other), and wrongly in 3 of the 11 that didn't. It was off by 78 K (16%; +58 K) in 18 lowest reported temperatures of growth, against 47 K for guessing, and by 267 K (50%; +255 K) in 8 of decomposition, or 126 K (24%; +37 K) with graphite, against 86 K. Temperatures outside 50 to 650 °C count as those ends, and without graphite 9 of the 15 precursors didn't decompose below 650 °C. Most of the processes that grew the metal burn the ligands of Ru, Rh or Ir, and none confirms the model's growth from a chloride, or of a silicide or an aluminide. The model also missed our pass mark on published processes for Co, Cu, Ni, Pt, W and four nitrides, with no silicide or aluminide among them. They were listed beforehand, but the model was then changed after runs on closely related cycles, and a few weren't calculated. In rev-vdW-DF2 it grew the metal in 13 of 15 that did (7 if every adsorbate crowds every other, and 4 in RPBE), though two of those were only a Cu precursor's own decomposition. The count stayed at 13 until more of nitrogen's steps were added, which made it 14, but that came after these results had been seen, so the gain is no test. It grew the metal in just 2 of 12 more that had been set aside as poorer tests. It grew a conducting nitride in 2 of 10 that did, and only from 450 °C. Of 28 that gave an oxide, another nitride or nothing, it wrongly grew the conductor in 11 (4 with that crowding), and nothing in 14. With O₂ or O₃ as the only co-reactant, all 12 processes of Co, Cu, Ni and W really gave oxides, but it gave the metal in 7. It was off by a mean 122 K (23% of the absolute temperature; +89 K with its sign) in 11 lowest reported temperatures of growth, most of all on the nitrides, against 79 K for guessing their median. In 11 temperatures of decomposition, many only bounds and none on Cu or Ni, it was off by 264 K (51%; +264 K), or 135 K (26%; +84 K) with graphite, against 66 K. Those figures count as 650 °C the 2 that didn't grow below that, and the 7 that didn't decompose (1 with graphite)."], "members": [{"member": "Al(C2H5)3", "note": "The precursor's carbon has no sink in the model's main runs, so any that stays shuts the face, and limits the growth by assumption. A lack of deposition by the precursor alone, or a window's upper end, is therefore no sign that it's stable. In the other limit, if its carbon can also become graphite with no barrier, which may be too easy, the precursor alone first goes on depositing at 475 °C in rev-vdW-DF2. Only bare C atoms and chains become graphite, so any other fragments can jam the face, and delay that by over 100 K.", "rev-vdW-DF2": 0.0, "r²SCAN+rVV10": 0.0, "optB88-vdW": 0.0, "RPBE": 0.0}, {"member": "Al(CH3)2Cl and then H2", "note": "With shared crowding, 0 K. At 350 °C rev-vdW-DF2 favours solid C after IrCp(CO)2, by 1.66 eV an atom; and C after Al(CH3)2Cl, by 1.89 eV an atom. The model keeps such atoms on top, for another dose to remove, so a real film may be less pure, or that solid. The precursor's carbon has no sink in the model's main runs, so any that stays shuts the face, and limits the growth by assumption. A lack of deposition by the precursor alone, or a window's upper end, is therefore no sign that it's stable. In the other limit, if its carbon can also become graphite with no barrier, which may be too easy, the precursor alone first goes on depositing at 475 °C in rev-vdW-DF2. Only bare C atoms and chains become graphite, so any other fragments can jam the face, and delay that by over 100 K. Near or below the simulated amounts of Ir(Cp)*, DFT's layers rebuild the face or react, so their saturation is unsure, and a real face may go on reacting.", "rev-vdW-DF2": 50.0, "optB88-vdW": 0.0, "RPBE": 25.0}, {"member": "Al(CH3)3", "note": "The precursor's carbon has no sink in the model's main runs, so any that stays shuts the face, and limits the growth by assumption. A lack of deposition by the precursor alone, or a window's upper end, is therefore no sign that it's stable. In the other limit, if its carbon can also become graphite with no barrier, which may be too easy, the precursor alone first goes on depositing at 475 °C in rev-vdW-DF2. Only bare C atoms and chains become graphite, so any other fragments can jam the face, and delay that by over 100 K.", "rev-vdW-DF2": 0.0, "r²SCAN+rVV10": 0.0, "optB88-vdW": 0.0, "RPBE": 0.0}, {"member": "Al(CH3)3 and then H2", "note": "The precursor's carbon has no sink in the model's main runs, so any that stays shuts the face, and limits the growth by assumption. A lack of deposition by the precursor alone, or a window's upper end, is therefore no sign that it's stable. In the other limit, if its carbon can also become graphite with no barrier, which may be too easy, the precursor alone first goes on depositing at 475 °C in rev-vdW-DF2. Only bare C atoms and chains become graphite, so any other fragments can jam the face, and delay that by over 100 K. Growth counts as self-limited at 475 to 550 °C in r²SCAN+rVV10; 450 to 525 °C in RPBE, but may not be saturated, since at up to 100 K less the deposit rises steeply with a longer dose.", "rev-vdW-DF2": 0.0, "r²SCAN+rVV10": 125.0, "optB88-vdW": 0.0, "RPBE": 0.0}, {"member": "Al(CH3CH(CH2)CH3)3", "note": "The precursor's carbon has no sink in the model's main runs, so any that stays shuts the face, and limits the growth by assumption. A lack of deposition by the precursor alone, or a window's upper end, is therefore no sign that it's stable. In the other limit, if its carbon can also become graphite with no barrier, which may be too easy, the precursor alone first goes on depositing at 475 °C in rev-vdW-DF2. Only bare C atoms and chains become graphite, so any other fragments can jam the face, and delay that by over 100 K.", "rev-vdW-DF2": 0.0, "r²SCAN+rVV10": 0.0, "optB88-vdW": 0.0, "RPBE": 0.0}, {"member": "Al(N(CH3)2)3 and then H2", "note": "With shared crowding, 0 K. At 325 °C rev-vdW-DF2 favours solid C after IrCp(CO)2, by 1.54 eV an atom; and C after Al(N(CH3)2)3, by 1.66 eV an atom. The model keeps such atoms on top, for another dose to remove, so a real film may be less pure, or that solid. The precursor's carbon has no sink in the model's main runs, so any that stays shuts the face, and limits the growth by assumption. A lack of deposition by the precursor alone, or a window's upper end, is therefore no sign that it's stable. In the other limit, if its carbon can also become graphite with no barrier, which may be too easy, the precursor alone first goes on depositing at 475 °C in rev-vdW-DF2. Only bare C atoms and chains become graphite, so any other fragments can jam the face, and delay that by over 100 K. Such swings need the model's uniform layer, and may not be real.", "rev-vdW-DF2": 50.0, "r²SCAN+rVV10": 75.0, "optB88-vdW": 0.0, "RPBE": 0.0}, {"member": "AlCl3 and then H2", "note": "The precursor's carbon has no sink in the model's main runs, so any that stays shuts the face, and limits the growth by assumption. A lack of deposition by the precursor alone, or a window's upper end, is therefore no sign that it's stable. In the other limit, if its carbon can also become graphite with no barrier, which may be too easy, the precursor alone first goes on depositing at 475 °C in rev-vdW-DF2. Only bare C atoms and chains become graphite, so any other fragments can jam the face, and delay that by over 100 K.", "rev-vdW-DF2": 0.0, "r²SCAN+rVV10": 0.0, "optB88-vdW": 0.0, "RPBE": 0.0}, {"member": "AlH(CH3)2", "note": "The precursor's carbon has no sink in the model's main runs, so any that stays shuts the face, and limits the growth by assumption. A lack of deposition by the precursor alone, or a window's upper end, is therefore no sign that it's stable. In the other limit, if its carbon can also become graphite with no barrier, which may be too easy, the precursor alone first goes on depositing at 475 °C in rev-vdW-DF2. Only bare C atoms and chains become graphite, so any other fragments can jam the face, and delay that by over 100 K.", "rev-vdW-DF2": 0.0, "r²SCAN+rVV10": 0.0, "optB88-vdW": 0.0, "RPBE": 0.0}, {"member": "AlH3(N(CH3)3)", "note": "The precursor's carbon has no sink in the model's main runs, so any that stays shuts the face, and limits the growth by assumption. A lack of deposition by the precursor alone, or a window's upper end, is therefore no sign that it's stable. In the other limit, if its carbon can also become graphite with no barrier, which may be too easy, the precursor alone first goes on depositing at 475 °C in rev-vdW-DF2. Only bare C atoms and chains become graphite, so any other fragments can jam the face, and delay that by over 100 K. In rev-vdW-DF2 at 325 and 375 to 400 °C a dose converts or removes nearly all of the main solid in the one layer within reach, so with a deeper reach it might go on.", "rev-vdW-DF2": 0.0, "r²SCAN+rVV10": 0.0, "optB88-vdW": 0.0, "RPBE": 0.0}, {"member": "AlI3 and then H2", "note": "With shared crowding, 50 K. At 250 °C rev-vdW-DF2 favours solid C after IrCp(CO)2, by 1.17 eV an atom; and C after AlI3, by 1.40 eV an atom. The model keeps such atoms on top, for another dose to remove, so a real film may be less pure, or that solid. The precursor's carbon has no sink in the model's main runs, so any that stays shuts the face, and limits the growth by assumption. A lack of deposition by the precursor alone, or a window's upper end, is therefore no sign that it's stable. In the other limit, if its carbon can also become graphite with no barrier, which may be too easy, the precursor alone first goes on depositing at 475 °C in rev-vdW-DF2. Only bare C atoms and chains become graphite, so any other fragments can jam the face, and delay that by over 100 K.", "rev-vdW-DF2": 225.0, "RPBE": 25.0}]}]}